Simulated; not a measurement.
{"material": "R-3m SrCN₂(01-12) on Pbam Bi₂Al₄O₉(010)", "family": "junctions of semiconductors and insulators", "design": {"substrate": "Bi2Al4O9", "film": "SrCN2", "fit": 1}, "method": "One abrupt interface between two stoichiometric slabs in vacuum, at 0 K, with the film strained to the substrate. Indices are on the axes of each space group's standard setting. Each crystal was relaxed beforehand in r²SCAN+rVV10 in VASP. The learned potential PET-MAD ranked its faces and endings, and with D3 chose the arrangement, and but for magnetic metals and some other magnets set the film's thinning and inner displacements and each slab's far face, which DFT holds as they are. r²SCAN+rVV10 in our DFT code (PAW, 480 eV, dipole correction) relaxed up to 6 Å on each side of the interface, and the same atoms of each slab alone, for up to three pairs of endings. The values are those of the pair with the highest work of separation less the cost of its two cuts, which is the potential's less what the bare slabs gain in DFT. Band edges are those of the unstrained bulk crystals in HSE06, plus any spin–orbit shift from r²SCAN in VASP, lined up by the atoms' potentials in each slab's middle, and followed to the interface along any field there.", "check_against_measurements": {"summary": "The valence offsets were compared with published measurements on 103 pairs, whatever face was measured, and the conduction offsets on 40, many of them derived from measured gaps. They were 0.91 and 0.93 eV off (root mean square). Half of the valence offsets were within 0.38 eV, but 19 missed by over 1 eV, and the worst by 3.9 eV. Sorted afterwards, those with a face that is said to be made neutral by a partly filled plane, or with a warning of a field, did no better than predicting no change, and those with a gap of over 6 eV were about 1.2 eV off. The work and the dipole are unchecked. About a fifth of the library was added after this comparison: most of its magnets, ordered alloys and semimetals, every crystal of over 24 atoms, and those with Pr, Nd or a noble gas.", "properties": {"valence offset": {"bar": "missed, with a mean error in a change of 0.92 eV, against a bar of 0.35 and 1.76 for predicting no change", "least_change_taken_as_resolved": "0.95 eV"}, "conduction offset": {"bar": "missed, with a mean error in a change of 0.70 eV, against a bar of 0.35 and 1.42 for predicting no change", "least_change_taken_as_resolved": "0.95 eV"}}}, "known_limit": "Our DFT code often warns that a k-mesh, which is shifted off Γ, lacks the crystal's symmetry. For 107 bulk crystals with that warning, the HSE06 gaps were within 0.1 eV of VASP's. Its effect on the slabs is untested.", "warnings": ["Only those faces of Bi₂Al₄O₉ that have small cells were tried, so it may have one of lower energy.", "Nothing tests how far the two crystals would react in time, or whether this interface could be grown. Other faces, endings or oxygen contents can give very different values."], "substrate": {"formula": "Bi2Al4O9", "space_group": "Pbam", "lattice_lengths_A": [7.695, 8.102, 5.677], "face": "(010)", "cells_in_the_ending": 1, "outer_planes_before_relaxing": "Bi, O₂ at 0.3 Å, Al at 1.4 Å, O₂ at 2.1 Å", "on_the_relaxed_bare_face": "each element's outermost atom lies at a depth of 0.0 Å for Bi, 0.3 Å for O and 1.5 Å for Al", "hse06_gap_eV": 3.86, "r2scan_rvv10_gap_without_spin_orbit_coupling_eV": 3.17, "spin_orbit_coupling_included": true, "bare_ionisation_energy_eV": 6.43, "bare_electron_affinity_eV": 2.57}, "film": {"formula": "SrCN2", "space_group": "R-3m", "lattice_lengths_A": [3.952, 3.952, 15.122], "face": "(01-12)", "cells_in_the_ending": 1, "outer_planes_before_relaxing": "N, SrC at 0.5 Å, N at 1.0 Å", "on_the_relaxed_bare_face": "each element's outermost atom lies at a depth of 0.0 Å for N, 0.3 Å for C and 0.3 Å for Sr", "note": "The lattice lengths are the unstrained crystal's, and the bare levels the strained film's.", "hse06_gap_eV": 4.41, "r2scan_rvv10_gap_without_spin_orbit_coupling_eV": 3.46, "spin_orbit_coupling_included": true, "bare_ionisation_energy_eV": 5.08, "bare_electron_affinity_eV": 0.67}, "fit": "2 cells of SrCN₂(01-12) on 1 of Bi₂Al₄O₉(010), with [01-1-1] along [001], in 43.7 Å² and 123 atoms; the film is strained by +2.6% and −2.6% in the plane and +0.5% along its normal", "values": {"valence_offset_eV": 1.47, "conduction_offset_eV": 2.01, "work_of_separation_J_per_m2": 0.41, "shortest_distance_across_A": 2.59, "interface_dipole_eV": 0.11, "alignment": "staggered (type II), with the lower conduction edge in Bi₂Al₄O₉ and the higher valence edge in SrCN₂"}, "standard_errors": {}, "definitions": {"valence_offset_eV": "The film's valence edge less the substrate's.", "conduction_offset_eV": "The film's conduction edge less the substrate's.", "work_of_separation_J_per_m2": "The energy to part the interface into two relaxed slabs, with the film still strained.", "shortest_distance_across_A": "The shortest distance between an atom of the substrate and one of the film.", "interface_dipole_eV": "How far joining raises the film's levels against the substrate's, from where a common vacuum level puts them."}, "search": ["the learned potential PET-MAD, with D3's dispersion, relaxed 32 placings, and has a work of separation of 0.42 J/m² for this one", "Bi₂Al₄O₉ ends, before relaxing and in one cell of its face, in Bi, O₂ at 0.3 Å, Al at 1.4 Å, O₂ at 2.1 Å", "SrCN₂ ends, before relaxing and in one cell of its face, in N, SrC at 0.5 Å, N at 1.0 Å"], "other_endings": [], "bonding": "shortest distance across 2.59 Å (N–Bi, the film's atom first); contacts within 1.17 times their covalent radii and 0.7 Å of both atoms' shortest: Sr–O 2.3 per nm² at 2.70 Å", "structure": {"cell_A": [[5.677, 0.0, 0.0], [0.0, 7.695, 0.0], [0.0, 0.0, 53.76]], "symbols": "Bi O O Al O O Al Al O O O Al Bi O O O O Bi Al O O Al Al O O O Al Bi O O O O Bi Al O O Al Al O O O Al Bi O O O O Bi Al O O Al Al O O O Al Bi O O O O Bi Al O O Al Al O O O Al O O Bi N Sr C N N Sr C N N Sr C N N Sr C N N Sr C N N Sr C N N Sr C N N Sr C N N Sr C N N Sr C N N Sr C N N Sr C N", "substrate_atoms": 75, "positions_from_the_learned_potential_A": [[5.57, 1.95, 7.07], [1.67, 2.85, 7.31], [4.44, 3.17, 8.24], [2.82, 2.62, 8.6], [2.89, 0.83, 8.89], [0.07, 0.73, 8.82], [4.26, 7.64, 9.76], [1.49, 7.62, 9.75], [2.35, 3.44, 10.07], [0.03, 6.53, 10.21], [2.86, 6.43, 10.13], [2.77, 4.88, 10.97], [0.13, 2.69, 10.95], [1.45, 0.92, 11.31], [4.27, 0.93, 11.3], [4.23, 4.78, 12.0], [1.39, 4.86, 12.09], [5.62, 6.42, 12.35], [2.87, 1.15, 12.38], [2.83, 2.78, 13.01], [0.0, 2.75, 13.14], [1.48, 3.85, 13.7], [4.2, 3.85, 13.7], [2.84, 0.0, 13.7], [0.0, 4.95, 14.25], [2.84, 4.91, 14.4], [2.84, 6.55, 15.01], [0.0, 1.28, 15.03], [1.42, 2.87, 15.37], [4.26, 2.87, 15.37], [4.26, 6.72, 16.08], [1.42, 6.72, 16.08], [0.0, 5.13, 16.41], [2.84, 2.7, 16.43], [2.84, 1.06, 17.04], [0.0, 1.1, 17.19], [4.2, 0.0, 17.75], [1.48, 0.0, 17.75], [2.84, 3.85, 17.75], [0.0, 6.59, 18.3], [2.84, 6.64, 18.45], [2.84, 4.99, 19.06], [0.0, 2.56, 19.08], [1.42, 0.97, 19.42], [4.26, 0.97, 19.42], [4.26, 4.82, 20.13], [1.42, 4.82, 20.13], [0.0, 6.41, 20.46], [2.84, 1.14, 20.48], [2.84, 2.79, 21.09], [0.0, 2.75, 21.24], [1.48, 3.85, 21.8], [4.2, 3.85, 21.8], [2.84, 0.0, 21.8], [5.66, 4.93, 22.39], [2.84, 4.9, 22.49], [2.81, 6.53, 23.08], [0.05, 1.31, 23.15], [1.45, 2.91, 23.52], [4.28, 2.86, 23.45], [4.21, 6.72, 24.17], [1.41, 6.71, 24.17], [5.57, 5.02, 24.55], [2.9, 2.8, 24.58], [2.81, 1.2, 25.34], [5.65, 1.13, 25.32], [4.19, 0.01, 25.71], [1.42, 7.69, 25.7], [3.23, 4.17, 25.6], [5.62, 6.75, 26.47], [2.8, 6.83, 26.65], [2.91, 5.06, 27.08], [4.1, 4.9, 28.37], [1.41, 4.54, 27.82], [0.18, 6.0, 28.52], [0.05, 7.15, 46.69], [1.66, 1.37, 46.35], [4.55, 3.29, 46.4], [3.36, 3.29, 46.06], [1.63, 1.37, 43.77], [3.34, 3.29, 43.38], [0.49, 1.37, 43.32], [5.03, 1.37, 42.86], [3.12, 7.09, 40.77], [4.86, 1.42, 40.23], [2.03, 3.35, 40.23], [0.93, 3.45, 39.68], [4.57, 1.32, 37.64], [0.63, 3.35, 37.09], [3.47, 1.42, 37.09], [2.38, 1.53, 36.55], [0.49, 7.22, 34.46], [2.13, 1.51, 33.89], [4.99, 3.38, 33.92], [3.88, 3.35, 33.41], [2.04, 1.45, 31.16], [3.72, 3.42, 30.52], [0.85, 1.44, 30.79], [5.36, 1.43, 30.46], [0.05, 3.3, 46.69], [1.66, 5.22, 46.35], [4.55, 7.14, 46.4], [3.36, 7.14, 46.06], [1.63, 5.22, 43.77], [3.34, 7.14, 43.38], [0.49, 5.21, 43.32], [5.03, 5.22, 42.86], [3.12, 3.24, 40.77], [4.86, 5.27, 40.23], [2.03, 7.19, 40.23], [0.93, 7.3, 39.68], [4.57, 5.17, 37.64], [0.63, 7.19, 37.09], [3.47, 5.27, 37.09], [2.38, 5.38, 36.55], [0.43, 3.41, 34.44], [2.22, 5.28, 34.01], [5.02, 7.25, 34.03], [3.86, 7.29, 33.61], [2.17, 5.31, 31.42], [3.78, 7.26, 31.09], [0.96, 5.26, 31.24], [5.44, 5.26, 30.96]], "relaxed_positions_A": [[5.57, 1.95, 7.07], [1.67, 2.85, 7.31], [4.44, 3.17, 8.24], [2.82, 2.62, 8.6], [2.89, 0.83, 8.89], [0.07, 0.73, 8.82], [4.26, 7.64, 9.76], [1.49, 7.62, 9.75], [2.35, 3.44, 10.07], [0.03, 6.53, 10.21], [2.86, 6.43, 10.13], [2.77, 4.88, 10.97], [0.13, 2.69, 10.95], [1.45, 0.92, 11.31], [4.27, 0.93, 11.3], [4.23, 4.78, 12.0], [1.39, 4.86, 12.09], [5.62, 6.42, 12.35], [2.87, 1.15, 12.38], [2.83, 2.78, 13.01], [0.0, 2.75, 13.14], [1.48, 3.85, 13.7], [4.2, 3.85, 13.7], [2.84, 0.0, 13.7], [0.0, 4.95, 14.25], [2.84, 4.91, 14.4], [2.84, 6.55, 15.01], [0.0, 1.28, 15.03], [1.42, 2.87, 15.37], [4.26, 2.87, 15.37], [4.26, 6.72, 16.08], [1.42, 6.72, 16.08], [0.0, 5.13, 16.41], [2.84, 2.7, 16.43], [2.84, 1.06, 17.04], [0.0, 1.1, 17.19], [4.2, 0.0, 17.75], [1.48, 0.0, 17.75], [2.84, 3.85, 17.75], [0.0, 6.59, 18.3], [2.84, 6.64, 18.45], [2.84, 4.99, 19.06], [0.0, 2.56, 19.08], [1.42, 0.97, 19.42], [4.26, 0.97, 19.42], [4.26, 4.82, 20.13], [1.42, 4.82, 20.13], [0.0, 6.41, 20.46], [2.84, 1.14, 20.48], [2.84, 2.79, 21.09], [0.0, 2.75, 21.24], [1.48, 3.85, 21.8], [4.2, 3.85, 21.8], [2.84, 0.0, 21.8], [5.66, 4.94, 22.39], [2.84, 4.9, 22.49], [2.81, 6.53, 23.09], [0.05, 1.31, 23.17], [1.45, 2.91, 23.52], [4.28, 2.85, 23.44], [4.22, 6.74, 24.16], [1.41, 6.73, 24.17], [5.57, 5.04, 24.56], [2.9, 2.81, 24.57], [2.82, 1.21, 25.34], [5.66, 1.15, 25.34], [4.2, 0.02, 25.72], [1.42, 7.7, 25.72], [3.25, 4.2, 25.58], [5.62, 6.75, 26.47], [2.8, 6.84, 26.65], [2.91, 5.07, 27.06], [4.1, 4.91, 28.35], [1.39, 4.53, 27.75], [0.19, 5.97, 28.52], [0.03, 7.14, 46.64], [1.63, 1.37, 46.29], [4.52, 3.29, 46.34], [3.33, 3.29, 46.0], [1.61, 1.37, 43.72], [3.31, 3.29, 43.33], [0.47, 1.36, 43.26], [5.01, 1.37, 42.81], [3.1, 7.09, 40.72], [4.84, 1.42, 40.17], [2.0, 3.35, 40.17], [0.9, 3.45, 39.63], [4.55, 1.32, 37.58], [0.61, 3.34, 37.04], [3.45, 1.42, 37.04], [2.35, 1.53, 36.5], [0.46, 7.21, 34.41], [2.09, 1.5, 33.87], [4.96, 3.37, 33.88], [3.85, 3.33, 33.36], [2.03, 1.44, 31.16], [3.7, 3.4, 30.55], [0.85, 1.44, 30.8], [5.35, 1.43, 30.45], [0.03, 3.3, 46.64], [1.63, 5.22, 46.29], [4.52, 7.14, 46.34], [3.33, 7.14, 46.0], [1.61, 5.21, 43.72], [3.31, 7.14, 43.33], [0.47, 5.21, 43.26], [5.01, 5.21, 42.81], [3.1, 3.24, 40.72], [4.84, 5.27, 40.17], [2.0, 7.19, 40.17], [0.9, 7.3, 39.63], [4.55, 5.17, 37.58], [0.61, 7.19, 37.04], [3.45, 5.27, 37.04], [2.35, 5.37, 36.5], [0.4, 3.41, 34.4], [2.2, 5.27, 33.97], [4.98, 7.25, 34.01], [3.82, 7.29, 33.6], [2.15, 5.33, 31.37], [3.77, 7.27, 31.09], [0.94, 5.27, 31.21], [5.41, 5.25, 30.97]], "largest_force_eV_per_A": 0.067}, "run_times": ["structure search with the learned potential PET-MAD and D3 (123 atoms): 521 s on 16 vCPUs (AMD EPYC).", "r²SCAN+rVV10 potentials and edges of a bulk crystal in our DFT code, 2 runs (4 to 30 atoms): 7 to 8 s each on 16 vCPUs (AMD EPYC).", "HSE06 band edges of a bulk crystal in our DFT code (30 atoms): 16 s on 60 vCPUs (AMD EPYC).", "HSE06 band edges of a bulk crystal in our DFT code (4 atoms): 6 s on 16 vCPUs (AMD EPYC).", "r²SCAN+rVV10 relaxation of a slab in our DFT code, 3 runs (48 to 123 atoms): 66 to 265 s each on 16 vCPUs (Intel Xeon).", "r²SCAN+rVV10 single point of a slab in our DFT code, 3 runs (48 to 123 atoms): 30 to 133 s each on 16 vCPUs (Intel Xeon)."]}